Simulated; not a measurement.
{"material": "Pbcn ZnTa₂O₆(010) on R-3m SmSI(0001)", "family": "junctions of semiconductors and insulators", "design": {"substrate": "SmSI", "film": "ZnTa2O6", "fit": 1}, "method": "Our DFT code. r²SCAN+rVV10 with PAW at 480 eV and a dipole correction, on two stoichiometric slabs that meet at one interface, in vacuum. A metal's slab is about 12 Å thick, and another's about 18 to 22 Å, or less in the densest crystals. The learned potential PET-MAD, with D3, thins the strained film, relaxes each slab's far face, and searches the placings of a few stored endings. It moves a magnetic metal, and some other magnets, only as a whole, and those thin as a usual metal does. For up to three pairs of endings, DFT then relaxes up to 6 Å on each side of the interface, with the rest of the film rigid, and the same atoms of each slab alone. The values are those of the pair with the highest work of separation less the cost of its two cuts, which is the potential's less what the bare slabs gain in DFT. Band edges are the unstrained bulk crystals' in HSE06, plus spin–orbit shifts from r²SCAN in VASP where an element is as heavy as Cu (in a magnet, only with Se, Br, Te or I). They are lined up by the atoms' potentials in each slab's middle, and followed to the interface along any field there. Where a metal's carriers enter r²SCAN's own bands, they are read just behind the relaxed atoms. The crystals were relaxed once beforehand in VASP's r²SCAN+rVV10, and PET-MAD ranked their faces.", "check_against_measurements": {"summary": "The valence offsets were compared with published measurements on 103 pairs, whatever face was measured, and the conduction offsets on 40, many of them derived from measured gaps. They were 0.91 and 0.93 eV off (root mean square). Half of the valence offsets were within 0.38 eV, but 19 missed by over 1 eV, and the worst by 3.9 eV. Sorted afterwards, those with a face that is said to be made neutral by a partly filled plane, or with a warning of a field, did no better than predicting no change, and those with a gap of over 6 eV were about 1.2 eV off. The work and the dipole are unchecked. About a fifth of the library was added after this comparison: most of its magnets, ordered alloys and semimetals, every crystal of over 24 atoms, and those with Pr, Nd or a noble gas.", "properties": {"valence offset": {"bar": "missed, with a mean error in a change of 0.92 eV, against a bar of 0.35 and 1.76 for predicting no change", "least_change_taken_as_resolved": "0.95 eV"}, "conduction offset": {"bar": "missed, with a mean error in a change of 0.70 eV, against a bar of 0.35 and 1.42 for predicting no change", "least_change_taken_as_resolved": "0.95 eV"}}}, "known_limit": "Where our DFT code holds a lanthanide's 4f shell in the core, it uses pslibrary's PAW files with an added f projector. That projector was set by agreement with VASP, so a repeat in VASP isn't wholly independent.", "no_result": "The band edges of bulk ZnTa₂O₆ couldn't be calculated, so no DFT was run on the interface. The electrons did not reach self-consistency.", "run_times": ["r²SCAN+rVV10 potentials and edges of a bulk crystal in our DFT code, 2 runs (6 to 36 atoms): 8 to 16 s each on 16 vCPUs (AMD EPYC, Intel Xeon).", "HSE06 band edges of a bulk crystal in our DFT code (6 atoms): 45 s on 16 vCPUs (AMD EPYC).", "HSE06 band edges of a bulk crystal in our DFT code (36 atoms): 21 s on 60 vCPUs (AMD EPYC).", "structure search with the learned potential PET-MAD and D3 (210 atoms): 600 s on 16 vCPUs (AMD EPYC)."]}